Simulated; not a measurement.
{"property": "local vibrational modes of a defect", "host": "β-Si₃N₄", "formula": "Si3N4", "defect": "C on a site of Si paired with a vacancy of N", "symbol": "C_Si–v_N", "charge": "-2", "space_group_of_the_host": "P6_3/m", "series": ["Local modes of C on a site of Si paired with another defect, in β-Si₃N₄", "Local modes of C_Si–v_N in β-Si₃N₄, by charge", "Local modes of C_Si–v_N(-2) across hosts"], "method": "Every value is calculated by DFT, and not measured, in the plane-wave PAW program VASP 6.6.1, and is in the meta-GGA r²SCAN unless it's under another method's name. The cell has 84 sites, on the lattice of r²SCAN in our DFT code, with one mean-value k-point, a cutoff of 500 eV and the PAW files C_GW_new, N_GW_new and Si. Its charge has a uniform background, and its forces no correction for that. Each run began with a rough one in PBEsol, from neutral atoms, whose mismatch in charge can set off a BRMIX warning there. The form and spin that it starts from were the lowest at this charge in HSE06, in a search of many sites, shapes and spins in our DFT code, on an earlier build, in which this charge is stable for some Fermi levels. That leaves out states whose carrier spreads into the host's bands. Such a search misses a lower form in about 4% of cases. r²SCAN relaxed that start, and moved the light atom (C#1) by ±0.02 Å along three axes. The other force constants began as the perfect supercell's in r²SCAN, with guessed springs for new bonds. Those that a local mode needs were then calculated, by further moves along it, until at least 95% of it lay along calculated moves. That analysis is by our own code. To compare methods, the screened hybrid HSE06 and the GGAs PBEsol and RPBE were each set to relax the defect in that cell, and to move one light atom there along its stiffest axis. All keep that one lattice. Each method's own would change its values. There is no dispersion term, spin–orbit coupling, temperature or zero-point expansion of the lattice.", "lab_check": "For modes of heavier atoms, r²SCAN passed a check against 45 measured lines in semiconductors, with none in an oxide. It found no mode for one. Its harmonic values of the rest were 2.0% off on average and 9% at worst, and its changes between defects in one host were 8% off, with the right sign in 269 of the 270 that were over 3%. HSE06 was about 2% off, and PBEsol and RPBE 3 to 4% too low. Over both H and heavier atoms, 45 isotope shifts were 4.6% off. Most of the measured lines were read in abstracts, reviews and tables, and no mode in a gap of the host's bands was among them.", "known_error": "In 95 defects in oxides, nitrides and other crystals with wide gaps, a cell of about twice this size changed local modes by 0.5% on average and 2.6% at most, but for one that relaxed otherwise. A 2×2×2 k-mesh changed those of about 120 defects by 0.2% on average and 3% at most. Harder PAW files at 950 eV changed 115 defects' modes by 0.5% on average and 7% at most. Moving every atom changed three defects' by at most 0.2%. A mode near a band's edge can count as local in one cell and not in another, and one can be missed if it's weakly localised, above all in a gap, or if it lies mostly on a displaced neighbour. Under 1,000 cm⁻¹ HSE06's values, which come from its forces, are now and then rough. ", "definitions": "A local mode here lies outside the perfect crystal's phonon bands (over 1% above their top, or in a gap and 2.5% clear of them), and has at least 30% of its kinetic energy on the light atoms and their neighbours. The defect's other atoms may have modes of their own, which are given apart, and only where they were calculated and lie over 2% above the bands. The point group is that of the atoms within about 3 Å of the defect, to 0.05 Å. Modes that it makes degenerate are given as one, at their mean, since the cell's shape and its k-points can split them, and can lower the point group too. Wavenumbers are harmonic unless they're called anharmonic, and are for each element's commonest isotope. Whether a mode shows in infrared absorption or Raman scattering isn't calculated. A light atom's force constants and own wavenumbers are with every other atom held, along its three principal axes, and aren't lines of a spectrum. Its quartiles are those of the wavenumbers among which its kinetic energy along that axis is shared once all atoms move. Inside the host's bands these are rough, since they rest mostly on the perfect crystal's force constants, and are no sharp lines. A small v is a vacancy.", "notes": ["The partly guessed force constants suggest a further mode above the host's bands, on the defect's other atoms. It wasn't calculated, and may be false."], "structure_in_r²SCAN": {"shape": "One C lies 0.82 Å from a 4-fold site of Si, with 2 N at 1.46 to 1.48 Å and 1 Si at 1.97 Å. A 3-fold site of N is empty, 1.74 Å from the C.", "point_group": "C1", "atoms_Å": {"C#1": "0.000 0.000 0.000", "N#2": "1.248 -0.540 0.537", "N#3": "-1.284 -0.509 0.524", "Si#4": "-0.029 0.640 -1.868"}, "largest_force_left_eV/Å": 0.004}, "electrons_in_r²SCAN": {"net_spin_μB": 1, "moments_in_the_atoms'_spheres_μB": {"C#1": 0.47}, "least_gap_within_one_spin_at_the_k_point_eV": 2.38, "energies_of_other_net_spins_above_it_unrelaxed_eV": {"3 μB": 3.38}}, "top_of_the_host's_phonon_bands_in_r²SCAN": "1121 cm⁻¹, from the force constants of a perfect cell of 168 sites. Those lack the long-range field of the longest longitudinal optical waves, which may lie higher, or in a gap. Without that field a gap among the optical bands can also close, and a mode in it then isn't listed.", "local_modes": "In r²SCAN none was found about C#1, whose motion is shared among the host's own modes, or only weakly localised.", "light_atoms_in_r²SCAN": [{"atom": "C#1", "neighbours_Å": {"N#2": 1.462, "N#3": 1.477, "Si#4": 1.975}, "principal_axes": [{"axis": "0.29 -0.52 0.80", "force_constant_eV/Å²": 33.5, "own_wavenumber_cm⁻¹": 871, "quartiles_cm⁻¹": [710, 950, 1050]}, {"axis": "-0.96 -0.19 0.22", "force_constant_eV/Å²": 27.8, "own_wavenumber_cm⁻¹": 793, "quartiles_cm⁻¹": [610, 710, 970]}, {"axis": "-0.04 0.83 0.55", "force_constant_eV/Å²": 9.43, "own_wavenumber_cm⁻¹": 462, "quartiles_cm⁻¹": [420, 470, 500]}]}], "own_wavenumber_of_C#1_along_its_stiffest_axis": {"by_method_cm⁻¹": {"r²SCAN": 871, "HSE06": 891, "PBEsol": 869, "RPBE": 866}, "methods'_range_as_%_of_their_mean": 2.8}, "bonds_by_method_Å": {"mean from C#1 to N#2 and N#3": {"r²SCAN": 1.469, "HSE06": 1.461, "PBEsol": 1.45, "RPBE": 1.461}}, "host_crystal": {"primitive_cell_Å": ["0.0000 0.0000 -2.9061", "3.8027 -6.5865 0.0000", "-7.6055 0.0000 0.0000"], "supercell_matrices": {"84 sites": [[2, 1, 0], [2, -1, -1], [-2, 0, -1]]}}, "run_times": ["r²SCAN relaxation, force constants and local modes, in VASP, in the small cell (83 atoms): 2,095 s on 16 vCPUs (AMD EPYC).", "HSE06 relaxation and displacements, in VASP, in the small cell (83 atoms): 1,209 s on 32 vCPUs (AMD EPYC).", "PBEsol relaxation and displacements, in VASP, in the small cell (83 atoms): 345 s on 16 vCPUs (AMD EPYC).", "RPBE relaxation and displacements, in VASP, in the small cell (83 atoms): 649 s on 16 vCPUs (AMD EPYC).", "r²SCAN single point at another spin, in VASP, in the small cell (83 atoms): 158 s on 16 vCPUs (AMD EPYC)."]}